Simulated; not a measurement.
{"series": "Reactions of InF3 in the gas: insertion at In–F", "what_changes": "the other molecule", "about": "These values are gathered from the members' own records, and the series may have further members that aren't given here. A pair of members is compared in the methods that have both. The methods disagree on it if two put it in opposite orders, each by more than any stated margin, and it's otherwise too close to tell if one is within that margin. Signs are counted likewise. A percentage is null where the mean size is within the margin. Agreement between methods doesn't show that they're right.", "quantities": [{"quantity": "the reaction's enthalpy at 298 K, in kJ/mol", "methods_and_checks": ["Single points in def2-TZVPD in PySCF, on ωB97X-D3(BJ) structures (or in a few cases ωB97X-V's) that the learned potential OrbMol-v2 proposed, with harmonic thermal terms. Each is one reaction of free molecules in the gas, which was listed by rule, and the pair may react faster in another way. Against measurements on small molecules, ωB97M-V missed three of our five marks. Its reaction enthalpies are off by 7 kJ/mol on average (8%) in 27 cases with no transition metal, which passed, and by 20 (24%) in 14 with one, which missed. Its 16 rates of abstraction are off threefold on average, which passed. Its 12 other rates are off twentyfold, and their changes between like cases by 106%, which missed. The worst are its only two of transition metals: Ti(NMe2)4 with NH3 is ten million times too slow, for no known reason, and Fe(CO)4 with H2, which changes spin, 20,000 times too fast. Its 20 activation energies are off by 7 kJ/mol (42%), which missed. In that order CCSD(T), which lacks that Ti case, is off by 6%, 16%, elevenfold, eightfold and 21%. Four more cases have no calculated rate. Nearly all the rates are of silanes and germanes, and none is of Mo, W, Ru, Rh or Ir, nor of an exchange between centres, a silylation, an addition to an oxo or a transfer of O."], "members": [{"member": "InF3 + GeH2 → In(GeH2F)F2", "note": "Its own record has doubts.", "ωB97M-V": -235.7, "PW6B95-D3(BJ)": -243.1, "PBE0-D3(BJ)": -253.9, "r²SCAN-D4": -257.6}, {"member": "InF3 + SiCl2 → In(SiCl2F)F2", "note": "Its own record has doubts.", "ωB97M-V": -271.7, "PW6B95-D3(BJ)": -279.0, "PBE0-D3(BJ)": -289.4, "r²SCAN-D4": -294.5}, {"member": "InF3 + SiF2 → In(SiF3)F2", "note": "Its own record has doubts.", "ωB97M-V": -268.2, "PW6B95-D3(BJ)": -278.5, "PBE0-D3(BJ)": -289.5, "r²SCAN-D4": -297.8}, {"member": "InF3 + SiH2 → In(SiH2F)F2", "note": "Its own record has doubts.", "ωB97M-V": -353.4, "PW6B95-D3(BJ)": -366.0, "PBE0-D3(BJ)": -373.0, "r²SCAN-D4": -379.5}, {"member": "InF3 + SiHCl → In(SiHClF)F2", "note": "Its own record has doubts.", "ωB97M-V": -318.8, "PW6B95-D3(BJ)": -328.3, "PBE0-D3(BJ)": -337.2, "r²SCAN-D4": -343.5}], "agreement": {"margin": 4.0, "all methods": {"on_each_member's_sign": {"agree": 5, "disagree": 0}, "on_each_pair's_order": {"agree": 9, "disagree": 0, "too_close_to_tell": 1}}, "PW6B95-D3(BJ) against ωB97M-V": {"on_each_member's_sign": {"agree": 5, "disagree": 0}, "on_each_pair's_order": {"agree": 9, "disagree": 0, "too_close_to_tell": 1}, "mean_difference": -9.42, "mean_absolute_difference_as_percent_of_the_mean_size": 3.3, "mean_absolute_difference_in_changes_between_members_as_percent_of_their_mean_size": 4.7}, "PBE0-D3(BJ) against ωB97M-V": {"on_each_member's_sign": {"agree": 5, "disagree": 0}, "on_each_pair's_order": {"agree": 9, "disagree": 0, "too_close_to_tell": 1}, "mean_difference": -19.0, "mean_absolute_difference_as_percent_of_the_mean_size": 6.6, "mean_absolute_difference_in_changes_between_members_as_percent_of_their_mean_size": 3.0}, "r²SCAN-D4 against ωB97M-V": {"on_each_member's_sign": {"agree": 5, "disagree": 0}, "on_each_pair's_order": {"agree": 9, "disagree": 0, "too_close_to_tell": 1}, "mean_difference": -25.0, "mean_absolute_difference_as_percent_of_the_mean_size": 8.6, "mean_absolute_difference_in_changes_between_members_as_percent_of_their_mean_size": 6.5}}}]}